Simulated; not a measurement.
{"material": "amorphous As₄₀Si₇Se₃₂.₃Te₂₀.₇", "family": "chalcogenide glasses", "design": {"Ge": 0, "As": 40, "Sb": 0, "Si": 7, "Ga": 0, "chalcogens": {"Se": 61, "Te": 39}}, "nominal_atomic_percent": {"As": 40, "Si": 7, "Se": 32.33, "Te": 20.67}, "method": "One small cell of this glass, which a learned potential quenched from the melt. r²SCAN-D3 in the DFT code relaxed the atoms without spin, in a cell whose volume the potential had set, and HSE06 was run on the result. A gap lies between a cell's highest filled and lowest empty levels at Γ. The gap without tail states leaves about four orbitals per hundred atoms out of each band. The formation energy is from the elements' crystals, with no correction. The quench is many orders of magnitude faster than any real melt's, and the glass has no hydrogen or pores, so a deposited film may be denser or lighter. This composition may crystallise or unmix when it is really melted. In tests r²SCAN-D3 lowered the potential's resting cells by 20 to 75 meV/atom, so the potential's structures are approximate.", "check_against_measurements": "None of these values has been checked against measurements.", "atoms_in_the_cell": {"As": 32, "Se": 26, "Si": 6, "Te": 17}, "shows_crystalline_order": false, "formation_energy_ev_per_atom": -0.025, "r2scan_gap_ev": 0.982, "r2scan_gap_without_tail_states_ev": 1.531, "hse06_gap_ev": 1.383, "hse06_gap_without_tail_states_ev": 1.981, "relaxation": {"converged": true, "steps": 20, "energy_change_ev": -1.871, "largest_force_left_ev_per_angstrom": 0.044}, "structure_from_the_learned_potential": {"cubic_cell_side_angstrom": 13.658, "positions_angstrom": {"As": [[11.7, 2.289, 6.314], [6.058, 1.393, 13.657], [5.371, 13.583, 10.621], [6.316, 7.129, 1.78], [1.905, 12.075, 3.168], [8.043, 8.001, 5.216], [8.806, 7.527, 1.7], [13.132, 11.039, 6.17], [6.514, 5.138, 0.265], [8.712, 7.097, 9.393], [7.908, 10.776, 9.782], [1.559, 0.071, 6.182], [8.518, 1.489, 13.136], [13.213, 0.861, 4.905], [0.26, 3.909, 8.438], [3.692, 8.162, 6.806], [8.463, 12.748, 12.464], [1.644, 5.889, 11.201], [6.261, 1.811, 3.212], [6.142, 8.462, 11.994], [8.993, 5.461, 0.326], [11.689, 8.969, 6.214], [8.612, 2.2, 7.007], [1.126, 6.968, 4.303], [7.097, 7.88, 7.621], [6.015, 12.712, 12.842], [3.165, 11.085, 10.728], [1.365, 7.598, 13.028], [4.59, 7.423, 4.614], [2.8, 8.598, 3.34], [4.867, 0.068, 4.319], [1.728, 4.146, 12.976]], "Se": [[8.796, 12.801, 8.75], [13.125, 3.948, 2.338], [10.101, 5.713, 7.976], [8.624, 2.299, 10.863], [6.883, 12.514, 4.914], [5.321, 8.921, 0.545], [0.897, 10.84, 11.495], [4.136, 12.546, 2.341], [1.463, 7.246, 6.666], [11.66, 3.44, 12.779], [11.702, 12.646, 5.076], [6.342, 10.105, 8.07], [1.252, 10.523, 1.443], [12.319, 2.096, 8.622], [9.366, 3.912, 2.163], [0.921, 0.393, 0.048], [6.149, 9.261, 4.429], [6.131, 6.046, 11.756], [6.434, 1.882, 7.922], [12.682, 11.892, 8.403], [2.765, 11.222, 8.339], [2.613, 10.452, 4.86], [11.825, 13.288, 11.759], [1.528, 0.641, 10.053], [12.781, 6.959, 0.105], [11.147, 0.778, 1.843]], "Si": [[0.462, 13.085, 11.67], [1.112, 12.825, 8.346], [13.244, 4.719, 0.172], [12.432, 13.314, 0.321], [11.3, 2.997, 1.338], [7.407, 0.736, 9.681]], "Te": [[2.837, 3.513, 4.555], [12.999, 4.531, 6.053], [5.585, 3.93, 4.592], [5.074, 6.206, 7.897], [8.429, 0.897, 4.532], [9.018, 11.436, 1.013], [2.691, 2.243, 7.014], [12.949, 5.794, 10.046], [8.491, 4.713, 6.181], [9.519, 10.18, 5.356], [2.759, 5.952, 0.922], [12.544, 8.265, 3.842], [10.076, 9.313, 9.329], [4.801, 2.29, 11.557], [12.351, 10.995, 1.357], [9.201, 9.037, 13.268], [3.794, 8.541, 10.713]]}}, "structure_relaxed_by_dft": {"cubic_cell_side_angstrom": 13.658, "positions_angstrom": {"As": [[11.745, 2.095, 6.578], [6.054, 1.515, 13.638], [5.34, 0.059, 10.431], [6.104, 7.078, 1.593], [2.113, 11.942, 3.253], [8.198, 7.736, 5.567], [8.601, 7.439, 1.625], [13.151, 11.173, 6.37], [6.362, 5.206, 13.64], [8.825, 7.436, 9.719], [7.689, 11.178, 9.729], [1.689, 0.16, 6.21], [8.524, 1.405, 12.968], [13.342, 0.917, 5.022], [0.156, 4.173, 8.442], [3.78, 7.959, 6.852], [8.258, 12.651, 12.336], [1.706, 5.68, 11.336], [6.526, 1.414, 3.337], [5.914, 8.556, 11.735], [8.851, 5.539, 0.025], [11.83, 9.006, 6.476], [8.721, 2.38, 7.042], [1.189, 6.679, 4.37], [7.229, 8.075, 7.908], [5.819, 12.82, 12.727], [3.022, 11.171, 10.703], [1.477, 7.507, 13.022], [4.601, 7.145, 4.696], [2.845, 8.346, 3.436], [5.069, 13.455, 4.539], [1.623, 3.983, 13.19]], "Se": [[8.698, 13.062, 8.616], [12.78, 3.964, 2.463], [9.954, 6.16, 8.178], [8.601, 2.425, 10.815], [7.102, 12.299, 5.186], [5.182, 8.862, 0.35], [0.771, 10.923, 11.523], [4.367, 12.384, 2.465], [1.664, 6.792, 6.763], [11.688, 3.459, 12.78], [11.994, 12.571, 4.815], [6.233, 10.219, 7.954], [1.452, 10.656, 1.354], [12.479, 2.175, 8.839], [9.036, 3.83, 1.746], [0.89, 0.455, 0.16], [6.294, 8.886, 4.536], [5.875, 6.12, 11.515], [6.433, 2.287, 7.816], [12.572, 12.318, 8.444], [2.607, 11.336, 8.325], [2.587, 10.204, 4.909], [11.77, 13.35, 11.861], [1.619, 0.676, 10.261], [12.919, 6.983, 0.297], [11.01, 0.744, 1.866]], "Si": [[0.401, 13.155, 11.783], [1.079, 13.046, 8.409], [13.199, 4.725, 0.339], [12.424, 13.307, 0.41], [11.126, 2.96, 1.254], [7.314, 1.019, 9.537]], "Te": [[3.081, 3.205, 3.959], [12.328, 4.65, 6.306], [5.819, 3.768, 4.233], [5.428, 6.177, 7.971], [8.622, 0.81, 4.838], [9.088, 11.452, 0.893], [2.446, 2.631, 6.584], [12.979, 5.91, 10.25], [8.999, 3.943, 4.963], [9.643, 9.917, 5.37], [2.905, 5.837, 0.86], [12.623, 8.109, 4.132], [9.936, 9.889, 9.579], [4.787, 2.38, 11.542], [12.544, 10.939, 1.315], [9.106, 8.972, 13.253], [3.492, 8.61, 10.562]]}}, "run_times": ["a learned potential's quench at 0.5 K/ps in LAMMPS, 4 melts to a run, 4 runs (399 to 401 atoms): 6,733 to 7,931 s each on 4 vCPUs (AMD EPYC).", "a learned potential's quench of 6 small cells in LAMMPS (81 atoms): 302 s on 4 vCPUs (AMD EPYC).", "r²SCAN-D3 relaxation, 6 runs (79 to 81 atoms): 225 to 524 s each on 16 vCPUs (AMD EPYC).", "r²SCAN-D3 single point, 6 runs (79 to 81 atoms): 11 to 47 s each on 16 vCPUs (AMD EPYC, Intel Xeon).", "HSE06 single point, 6 runs (79 to 81 atoms): 36 to 51 s each on 16 vCPUs (AMD EPYC, Intel Xeon)."]}